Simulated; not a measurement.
{"formula": "ScAs3S6", "space_group": "P2_1/m", "property": "Seebeck coefficient against doping and temperature", "of": {"carriers": "electrons"}, "method": {"name": "Boltzmann equation at a constant relaxation time, on r²SCAN's bands with spin–orbit coupling and without rVV10", "program": "The DFT code and BoltzTraP2 26.3.1", "known_error": "In our tests on 18 doped crystals with gaps under 1 eV in r²SCAN, it missed 76 measured coefficients by 24 μV/K in the median, and nine in ten by under 100. Our checks add no k-points between the lines that a note describes, so a value can occasionally be off by several times what they show, above all where many bands cross near an edge, as in a supercell."}, "notes": ["Each mass is that of one parabolic band with as many electrons and the same conductivity or Seebeck coefficient. Those are of the electrons alone, and count the undoped crystal's own among them.", "While one sign of carrier conducts, the coefficient depends on how the relaxation time changes with energy, and not on its length. The second set of values has scattering in proportion to the density of states, which in doped crystals missed measurements by more, nearly always falling short, and sometimes had the wrong sign.", "The highest power factor is sought among the dopings of 10¹⁷ to 10²¹ per cm³ that give the coefficient the carriers' own sign, and leave the Fermi level within 0.5 eV of the gap.", "Doping only moves the Fermi level in the static crystal's bands, which is crude at 10²¹ per cm³. Phonon drag and polarons are left out, and whether the crystal can be so doped or so heated isn't calculated."], "caution": "Some of these results are doubtful; see the notes after them.", "structure": {"cell": {"a": 10.921, "b": 3.531, "c": 11.407, "beta": 101.94}, "sites": [["Sc", "2e", 0.1827, 0.25, 0.0266], ["As", "2e", 0.3308, 0.25, 0.426], ["As", "2e", 0.6021, 0.25, 0.1546], ["As", "2e", 0.9607, 0.25, 0.72], ["S", "2e", 0.1191, 0.25, 0.4318], ["S", "2e", 0.2558, 0.25, 0.7905], ["S", "2e", 0.6226, 0.25, 0.4379], ["S", "2e", 0.6296, 0.25, 0.9642], ["S", "2e", 0.7835, 0.25, 0.7922], ["S", "2e", 0.9636, 0.25, 0.1042]], "relaxed_in": "r²SCAN+rVV10", "starting_structure": "a guess, made by putting other elements into a known structure and scaling its cell"}, "values": {"net_doping_per_cm3": [1e+18, 1e+19, 1e+20, 1e+21], "seebeck_coefficient_microvolt_per_K": {"300 K": [-498, -302, -120, -20], "600 K": [-571, -376, -184, -38], "900 K": [-369, -410, -224, -57]}, "seebeck_coefficient_with_scattering_by_density_of_states_microvolt_per_K": {"300 K": [-450, -257, -100, -17], "600 K": [-540, -344, -158, -21], "900 K": [-395, -382, -196, -27]}, "seebeck_coefficient_by_axis_microvolt_per_K": {"best conducting": {"300 K": [-504, -308, -126, -22], "600 K": [-579, -383, -190, -39], "900 K": [-419, -418, -230, -57]}, "second": {"300 K": [-470, -274, -91, 5], "600 K": [-535, -345, -156, -20], "900 K": [-142, -370, -200, -50]}, "third": {"300 K": [-474, -278, -92, -14], "600 K": [-524, -332, -131, -43], "900 K": [-111, -339, -162, -81]}}, "conductivity_over_relaxation_time_1e18_per_ohm_m_s": {"300 K": [0.06, 0.59, 5.5, 38], "600 K": [0.053, 0.52, 5.0, 37], "900 K": [0.11, 0.49, 4.6, 34]}, "conductivity_over_relaxation_time_by_axis_1e18_per_ohm_m_s": {"best conducting": {"300 K": [0.14, 1.4, 14, 110], "600 K": [0.13, 1.3, 13, 100], "900 K": [0.27, 1.3, 12, 96]}, "second": {"300 K": [0.02, 0.2, 1.5, 6.0], "600 K": [0.014, 0.14, 1.2, 5.7], "900 K": [0.033, 0.11, 1.0, 5.6]}, "third": {"300 K": [0.017, 0.16, 1.3, 1.5], "600 K": [0.011, 0.11, 0.92, 1.8], "900 K": [0.024, 0.083, 0.68, 2.1]}}, "undoped_seebeck_coefficient_microvolt_per_K": {"600 K": -351, "900 K": -253}, "undoped_seebeck_coefficient_with_scattering_by_density_of_states_microvolt_per_K": {"600 K": -490, "900 K": -312}, "undoped_seebeck_coefficient_by_axis_microvolt_per_K": {"best conducting": {"600 K": -478, "900 K": -327}, "second": {"600 K": 70, "900 K": 31}, "third": {"600 K": 27, "900 K": 53}}, "undoped_conductivity_over_relaxation_time_1e18_per_ohm_m_s": {"600 K": 0.0047, "900 K": 0.089}, "undoped_conductivity_over_relaxation_time_by_axis_1e18_per_ohm_m_s": {"best conducting": {"600 K": 0.011, "900 K": 0.21}, "second": {"600 K": 0.0019, "900 K": 0.031}, "third": {"600 K": 0.0015, "900 K": 0.023}}, "undoped_carriers_of_each_sign_per_cm3": {"600 K": 6.5e+16, "900 K": 1.3e+18}, "fermi_level_above_the_conduction_band_bottom_eV": {"300 K": [-0.08, -0.02, 0.06, 0.35], "600 K": [-0.23, -0.1, 0.03, 0.35], "900 K": [-0.33, -0.2, -0.01, 0.34]}, "conductivity_mass_in_electron_masses": {"300 K": [0.47, 0.48, 0.51, 0.74], "600 K": [0.53, 0.54, 0.56, 0.77], "900 K": [0.59, 0.59, 0.61, 0.82]}, "seebeck_mass_in_electron_masses": {"300 K": [1.0, 1.0, 0.98, 0.68], "600 K": [0.94, 0.93, 0.9, 0.64], "900 K": [0.87, 0.87, 0.85, 0.65]}, "highest_power_factor_over_relaxation_time_1e10_W_per_m_K2_s": {"300 K": 8.5, "600 K": 17, "900 K": 25}, "doping_at_that_power_factor_per_cm3": {"300 K": 6e+19, "600 K": 1e+20, "900 K": 2e+20}, "seebeck_coefficient_at_that_power_factor_microvolt_per_K": {"300 K": -157, "600 K": -166, "900 K": -169}, "gap_of_these_bands_eV": 0.77}, "ground_state": {"method": "r²SCAN+rVV10", "program": "dft", "energy_above_hull_meV_per_atom": 63, "magnetic_order": "none"}, "notes_on_the_results": {"notes": ["The undoped crystal's own electrons and holes change the coefficient by 10 μV/K or more up to 10¹⁸ per cm³ at 900 K, and the second set's often at heavier doping and lower temperature too. Those values hang on the gap, and on giving electrons and holes the same relaxation time. r²SCAN usually makes a gap too narrow. HSE06 gives these bands a gap of 1.25 eV.", "The bands have a gap of 0.77 eV, against a gap of 0.78 eV without spin–orbit coupling.", "Within 0.3 eV of their bottom, the conduction bands have minima at a point near k = (0.19, 0, 0.25) (2 valleys) and at the zone-boundary point k = (0, 0, 0.5) (one valley, 0.15 eV higher). Here k is in the reciprocal axes of the conventional cell. Valleys with a barrier of under 15 meV between them count as one. Where two bands cross, the interpolation can make the crossing look like a valley.", "The sums count the calculated bands' states within 1.2 eV of the band edges, with BoltzTraP2's limit on the Fermi function's argument (fd._FD_XMAX) set to 60. For the second set, our script finds the mean squared velocity at each energy in bins of 0.005 meV, on up to eight randomly shifted k-meshes.", "BoltzTraP2 interpolated the bands from 1,488 k-points that symmetry leaves distinct, and misses further points near the edges by about 1 meV. The crystal's lattice planes lie up to 11.2 Å apart, so each k-point near a band edge was put on a line of 16 across the zone, at right angles to those planes. As a check, the sums were repeated with lines of half as many, and with a Fourier series that is smoother from one line to the next, each time with other random shifts. That changes the given tables of Seebeck coefficients and conductivities by 1% or less, with a coefficient's size taken as at least 86 μV/K and at most 500.", "The undoped values hang on the gap, and the coefficient above all on the assumption that electrons and holes have the same relaxation time. At 600 K they hold only for a perfect crystal, since a real one's defects can outnumber so few carriers. At 300 K so few carriers cross the gap that they aren't given.", "The values without an axis are for grains of all orientations side by side. In so low a symmetry the axes are the conductivity's principal ones, which are found anew at each doping and temperature. It can conduct under 5% as well along the third as it does at best, so the coefficient there is of little use, and a few carriers of the other sign can set it.", "The remaining notes are on the crystal's structure and ground state.", "At its size, the gap in r²SCAN+rVV10 is typically 20 to 40% too narrow, by our tests, and can be under half the real one."]}, "run_times": {"this_property": ["r²SCAN single point (20 atoms, 24 k-points): 11 s on 4 vCPUs (AMD EPYC).", "r²SCAN single point (20 atoms, 96 k-points): 8 s on 16 vCPUs (AMD EPYC).", "r²SCAN single point with band energies, 3 runs (20 atoms, 56 k-points): from 7 s (bands at 12 k-points) to 19 s (bands at 111 k-points) on 16 vCPUs (AMD EPYC), summing to 34 s.", "r²SCAN+SOC single point with band energies, 4 runs (20 atoms, 40 k-points): from 19 s (bands at 9 k-points) to 2.2 min (bands at 196 k-points) on 16 vCPUs (AMD EPYC), summing to 3.9 min.", "r²SCAN+SOC single point with band energies, 6 runs (20 atoms, 40 k-points): from 1.8 min (bands at 201 k-points) to 6.6 min (bands at 202 k-points) on 16 vCPUs (Intel Xeon), summing to 21 min.", "BoltzTraP2, band interpolation and Boltzmann transport, 3 runs (20 atoms, 17 bands): from 36 s to 54 s (both of those: 1,488 irreducible k-points) on 4 vCPUs (Intel Xeon), summing to 2.1 min.", "BoltzTraP2, band interpolation and search for valleys (20 atoms, 17 bands, 285 irreducible k-points): 6 s on 4 vCPUs (Intel Xeon).", "Together these used 7.0 vCPU-hours."]}}